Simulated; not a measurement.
{"material": "amorphous Ge₁₆Sb₁₄Se₇₀", "family": "chalcogenide glasses", "design": {"Ge": 16, "As": 0, "Sb": 14, "Si": 0, "Ga": 0, "chalcogens": {"Se": 100}}, "nominal_atomic_percent": {"Ge": 16, "Sb": 14, "Se": 70.0}, "method": "One small cell of this glass, which a learned potential quenched from the melt. r²SCAN-D3 in the DFT code relaxed the atoms without spin, in a cell whose volume the potential had set, and HSE06 was run on the result. A gap lies between a cell's highest filled and lowest empty levels at Γ. The gap without tail states leaves about four orbitals per hundred atoms out of each band. The formation energy is from the elements' crystals, with no correction. The quench is many orders of magnitude faster than any real melt's, and the glass has no hydrogen or pores, so a deposited film may be denser or lighter. This composition may crystallise or unmix when it is really melted. In tests r²SCAN-D3 lowered the potential's resting cells by 20 to 75 meV/atom, so the potential's structures are approximate.", "check_against_measurements": "None of these values has been checked against measurements.", "atoms_in_the_cell": {"Ge": 13, "Sb": 12, "Se": 58}, "shows_crystalline_order": false, "formation_energy_ev_per_atom": -0.151, "relaxation": {"converged": true, "steps": 21, "energy_change_ev": -1.755, "largest_force_left_ev_per_angstrom": 0.047}, "structure_from_the_learned_potential": {"cubic_cell_side_angstrom": 13.786, "positions_angstrom": {"Ge": [[13.046, 4.931, 4.26], [2.435, 11.733, 5.427], [3.003, 7.955, 1.55], [12.954, 12.57, 4.033], [6.048, 3.341, 11.54], [2.177, 12.14, 9.187], [11.241, 4.485, 8.191], [3.75, 3.053, 5.247], [13.036, 5.233, 11.593], [5.825, 11.233, 10.232], [0.352, 13.389, 11.9], [4.518, 4.843, 0.086], [7.809, 12.227, 12.804]], "Sb": [[9.977, 8.347, 4.028], [11.425, 1.901, 5.23], [7.647, 8.901, 7.171], [5.629, 1.455, 2.529], [8.311, 6.08, 9.552], [11.494, 5.696, 1.02], [4.816, 8.592, 4.308], [7.907, 0.428, 9.931], [12.775, 10.088, 6.213], [3.438, 8.349, 11.408], [12.233, 1.831, 13.361], [4.173, 4.718, 8.136]], "Se": [[0.299, 0.171, 0.393], [8.43, 10.154, 2.934], [8.922, 4.421, 7.635], [6.086, 5.636, 12.272], [11.051, 4.364, 10.594], [12.64, 10.238, 3.59], [5.244, 8.647, 1.741], [7.958, 2.248, 3.453], [6.842, 12.135, 8.348], [9.79, 7.602, 1.533], [12.051, 6.597, 7.297], [13.427, 6.523, 2.555], [3.126, 10.417, 12.982], [1.584, 9.747, 6.393], [12.352, 7.127, 12.811], [0.23, 3.711, 13.171], [2.515, 6.147, 0.026], [9.583, 10.797, 6.353], [7.452, 5.535, 2.083], [9.106, 1.15, 6.318], [9.642, 8.102, 8.615], [4.286, 2.625, 13.034], [4.713, 0.908, 4.898], [9.468, 12.55, 11.214], [11.387, 0.171, 2.994], [10.052, 0.715, 8.413], [10.763, 4.337, 4.366], [12.741, 12.716, 6.389], [2.45, 7.626, 3.811], [7.979, 7.153, 5.218], [8.163, 2.38, 11.907], [6.404, 12.78, 2.084], [8.343, 11.778, 4.652], [6.069, 7.116, 8.687], [7.601, 9.934, 13.365], [0.371, 2.865, 3.825], [5.587, 2.81, 9.26], [1.523, 9.618, 0.699], [8.4, 3.475, 1.471], [8.405, 13.37, 0.989], [12.47, 0.962, 10.926], [4.558, 11.19, 4.482], [13.521, 11.112, 11.607], [2.801, 13.296, 7.212], [12.649, 2.731, 7.551], [0.236, 6.003, 6.164], [2.563, 3.738, 3.262], [1.467, 12.922, 3.556], [13.676, 11.413, 9.272], [5.671, 12.912, 11.952], [5.387, 4.67, 5.821], [2.495, 13.725, 10.929], [5.165, 4.866, 2.413], [6.873, 9.271, 11.204], [0.98, 5.793, 10.048], [3.774, 10.23, 9.364], [1.009, 8.104, 10.486], [2.375, 3.045, 7.153]]}}, "structure_relaxed_by_dft": {"cubic_cell_side_angstrom": 13.786, "positions_angstrom": {"Ge": [[13.193, 5.001, 4.524], [2.751, 11.663, 5.369], [2.748, 8.324, 1.412], [13.266, 12.735, 3.792], [5.857, 3.487, 11.528], [2.286, 11.736, 9.024], [11.267, 4.637, 8.412], [3.822, 3.246, 5.32], [12.882, 4.922, 11.945], [5.884, 10.709, 10.275], [13.746, 13.08, 11.474], [4.393, 5.044, 0.074], [7.673, 12.159, 12.801]], "Sb": [[10.087, 8.547, 4.082], [11.436, 1.971, 5.486], [8.215, 9.058, 7.549], [5.8, 1.554, 2.654], [8.325, 6.185, 9.777], [11.535, 5.622, 1.348], [5.026, 8.64, 3.753], [7.788, 0.456, 9.851], [12.963, 10.109, 5.87], [3.111, 7.775, 11.303], [11.839, 1.396, 13.233], [3.809, 4.922, 8.206]], "Se": [[13.441, 13.246, 0.028], [8.594, 10.357, 2.972], [8.977, 4.626, 7.831], [6.187, 5.67, 12.451], [10.892, 4.307, 10.785], [12.844, 10.424, 3.285], [4.909, 9.176, 1.185], [8.203, 2.495, 3.144], [7.134, 11.395, 8.411], [9.744, 7.537, 1.689], [12.144, 6.757, 7.541], [13.321, 6.701, 2.883], [2.601, 10.06, 12.412], [1.751, 9.727, 6.317], [12.375, 6.947, 13.028], [13.514, 3.389, 13.658], [2.376, 6.38, 13.673], [9.891, 10.89, 6.415], [7.313, 5.915, 2.106], [9.021, 1.335, 6.377], [9.939, 8.219, 9.282], [3.924, 2.937, 12.852], [5.151, 1.284, 5.136], [9.372, 12.773, 11.299], [11.88, 0.43, 2.718], [9.962, 0.85, 8.511], [10.898, 4.425, 4.605], [12.915, 12.699, 6.161], [2.511, 7.899, 3.687], [8.097, 7.517, 5.475], [7.822, 2.245, 11.838], [6.534, 12.828, 2.46], [8.638, 11.949, 4.781], [6.329, 7.462, 8.583], [7.939, 9.891, 13.365], [0.418, 2.94, 3.816], [5.757, 3.459, 9.183], [1.111, 9.686, 0.388], [8.248, 3.914, 1.297], [8.128, 13.542, 0.848], [12.526, 1.156, 10.71], [4.978, 11.036, 4.862], [12.937, 10.92, 10.99], [2.963, 13.129, 7.251], [12.633, 2.903, 7.67], [0.324, 6.012, 6.495], [2.584, 3.653, 3.288], [1.89, 12.876, 3.511], [0.248, 10.463, 8.925], [5.516, 12.471, 11.814], [5.08, 5.178, 5.978], [2.22, 13.337, 10.743], [5.031, 5.174, 2.373], [6.802, 8.888, 11.504], [0.889, 5.048, 10.364], [3.859, 9.852, 9.287], [0.876, 7.373, 10.013], [2.431, 2.963, 7.182]]}}, "run_times": ["a learned potential's quench at 0.5 K/ps in LAMMPS, 4 melts to a run, 4 runs (400 atoms): 5,818 to 7,084 s each on 4 vCPUs (AMD EPYC).", "a learned potential's quench of 6 small cells in LAMMPS (82 atoms): 278 s on 4 vCPUs (AMD EPYC).", "r²SCAN-D3 relaxation, 6 runs (78 to 83 atoms): 193 to 375 s each on 16 vCPUs (AMD EPYC, Intel Xeon).", "r²SCAN-D3 single point, 6 runs (78 to 83 atoms): 11 to 40 s each on 16 vCPUs (AMD EPYC, Intel Xeon).", "HSE06 single point, 6 runs (78 to 83 atoms): 35 to 69 s each on 16 vCPUs (AMD EPYC, Intel Xeon)."]}